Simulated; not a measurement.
{"formula": "Sr2PtGa10", "space_group": "I4/mmm", "property": "plasma frequency and Fermi velocity", "method": {"name": "r²SCAN", "program": "The DFT code and BoltzTraP2 26.3.1", "known_error": "In our tests on 28 metals, its plasma frequencies missed the measured ones by 13% in the median and were mostly too high, most of all in the magnets Fe and FeSn, at 1.7 and 2.6 times the measured."}, "notes": ["BoltzTraP2 interpolated the bands from 1380 irreducible k-points. The sums over the Fermi surface are at 300 K, without spin–orbit coupling. The plasma frequency is Drude's, unscreened. All electrons are taken to have one mean free path λ, which isn't calculated. Correlations that make electrons heavier are left out."], "structure": {"cell": {"a": 4.386, "c": 27.009}, "sites": [["Sr", "4e", 0, 0, 0.1469], ["Pt", "2a", 0, 0, 0], ["Ga", "4d", 0, 0.5, 0.25], ["Ga", "4e", 0, 0, 0.3032], ["Ga", "4e", 0, 0, 0.3958], ["Ga", "8g", 0, 0.5, 0.0507]], "relaxed_in": "r²SCAN", "starting_structure": "a guess, made by putting other elements into another crystal's structure, and relaxing or resizing it with learned potentials"}, "values": {"plasma_frequency_eV": 4.49, "rms_fermi_velocity_1e5_m_per_s": 7.35, "resistivity_times_mean_free_path_1e-16_ohm_m2": 19.1, "lowest_plasma_frequency_eV": 3.0, "highest_plasma_frequency_eV": 5.07, "resistivity_times_mean_free_path_along_best_axis_1e-16_ohm_m2": 15.3, "resistivity_times_mean_free_path_along_worst_axis_1e-16_ohm_m2": 38.5}, "ground_state": {"method": "r²SCAN", "program": "dft", "energy_above_hull_meV_per_atom": 0, "magnetic_order": "none"}, "notes_on_the_results": {"notes": ["The plasma frequency is 5.07 eV in the ab plane and 3.00 along c, with a root mean square of 4.49. On their own k-mesh, these sums have 0.29 states per eV and atom at the Fermi level.", "The resistivity times λ is 15.3 × 10⁻¹⁶ Ω m² in the ab plane and 38.5 along c, with a harmonic mean of 19.1."]}, "run_times": {"this_property": ["r²SCAN single point with band energies, 9 runs (13 atoms, 243 k-points): from 10 s (bands at 40 k-points) to 54 s (bands at 1,380 k-points) on 16 vCPUs (AMD EPYC), summing to 4.3 min.", "BoltzTraP2, band interpolation and Boltzmann transport, 5 runs (13 atoms): from 7 s (4 bands, 40 irreducible k-points) to 26 s (6 bands, 1,380 irreducible k-points) on 4 vCPUs (AMD EPYC), summing to 64 s.", "Together these used 73 vCPU-minutes."]}}